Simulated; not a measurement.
{"formula": "FrRh(SO4)2", "space_group": "P-1", "property": "orbital make-up of the electronic states", "method": {"name": "r²SCAN, with Löwdin's projections of the states", "program": "our DFT code", "known_error": "In our tests on 61 crystals, our DFT code and VASP agreed within 0.05 eV on a centre and 1 point on a share nine times in ten, but another choice of orbitals often changes a share by 10 to 60% of itself, and typically moves a centre by 0.1 eV, or by 0.3 for an early metal's d and 0.7 for a metal's p."}, "notes": ["Our DFT code projects the states on free atoms' orbitals, made orthogonal by Löwdin's method, and our own script averages over energy, so counts and shares are approximate.", "A shell's centre is the mean energy of the middle 80% of its filled states, over all its element's atoms, and its marks are the means around their 10% and 90% points. Its count includes its share of the bonds, so a formally empty shell has one too.", "What a shell has below the lowest energy that is counted, as in the 2s bands of N, O and F, is left out, so its count can be short.", "Energies are from the valence-band top, and states are counted down to −12 eV. A shell may have gaps between its marks, so its centre is a mean and needn't be a level. Weight in a distant band can pull a mark far out, and the centre too.", "The shares of the highest filled and the lowest empty state are means over any states that are degenerate with them. Those within 0.3 eV can differ, since a flatter band nearby can outweigh that state.", "The rest of the states lies in shells that aren't named, such as most elements' outer s, or in no orbital, as between the atoms. Most metals' empty p shells aren't projected on, so their neighbours' counts and shares take in part of that weight.", "The values leave out spin–orbit coupling.", "The remaining notes are on the crystal's structure and ground state.", "Nearly all the compounds of Fr from which the hull is built are copies of like elements' compounds, so a missing competing phase is likelier than usual.", "In our tests on compounds of Rh, Ir, Pd, Pt or Au with oxygen or a halogen, the gap in r²SCAN was typically 30 to 50% narrower than HSE06's, which may itself be too wide."], "values": {"filled_shells": {"Rh 4d": {"electrons_per_atom": 7.3, "centre_eV": -2.05, "lower_mark_eV": -6.9, "upper_mark_eV": -0.3}, "S 3p": {"electrons_per_atom": 1.2, "centre_eV": -7.41, "lower_mark_eV": -8.6, "upper_mark_eV": -4.0}, "O 2p": {"electrons_per_atom": 4.9, "centre_eV": -4.25, "lower_mark_eV": -8.4, "upper_mark_eV": -1.6}}, "shares_within_0.3_eV_of_the_valence_band_top_percent": {"Rh 4d": 55, "O 2p": 42, "the rest": 2}, "shares_within_0.3_eV_of_the_conduction_band_bottom_percent": {"Rh 4d": 61, "O 2p": 25, "S 3p": 3, "the rest": 11}, "shares_of_the_highest_filled_state_percent": {"Rh 4d": 51, "O 2p": 46, "the rest": 2}, "shares_of_the_lowest_empty_state_percent": {"Rh 4d": 62, "O 2p": 23, "S 3p": 4, "the rest": 11}}, "structure": {"cell": {"a": 4.806, "b": 4.908, "c": 8.983, "alpha": 74.57, "beta": 78.16, "gamma": 63.66}, "sites": [["Fr", "1a", 0, 0, 0], ["Rh", "1h", 0.5, 0.5, 0.5], ["S", "2i", 0.1776, 0.2203, 0.3258], ["O", "2i", 0.1676, 0.5881, 0.6855], ["O", "2i", 0.2239, 0.8872, 0.3576], ["O", "2i", 0.2746, 0.2678, 0.4589], ["O", "2i", 0.3355, 0.3002, 0.1764]], "relaxed_in": "r²SCAN", "starting_structure": "a guess, made by putting other elements into another crystal's structure, with its cell estimated from like compounds, by learned potentials and a fit to DFT's volumes"}, "ground_state": {"method": "r²SCAN", "program": "our DFT code", "energy_above_hull_meV_per_atom": 0, "magnetic_order": "none"}, "run_times": {"this_property": ["Our DFT code, r²SCAN single point with density of states (12 atoms, 108 k-points, 1,183-point k-mesh for the density of states): 65 s on 16 vCPUs (Intel Xeon)."]}}